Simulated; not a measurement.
{"material": "F-43m SiGe(110) on F-43m CdSe(110)", "family": "junctions of semiconductors and insulators", "design": {"substrate": "CdSe F-43m", "film": "SiGe", "fit": 1}, "method": "One abrupt interface between two stoichiometric slabs in vacuum, at 0 K, with the film strained to the substrate. Indices are on the axes of each space group's standard setting. Each crystal was relaxed beforehand in r²SCAN+rVV10 in VASP. The learned potential PET-MAD ranked its faces and endings, and with D3 chose the arrangement, and but for magnetic metals and some other magnets set the film's thinning and inner displacements and each slab's far face, which DFT holds as they are. r²SCAN+rVV10 in our DFT code (PAW, 480 eV, dipole correction) relaxed up to 6 Å on each side of the interface, and the same atoms of each slab alone, for up to three pairs of endings. The values are those of the pair with the highest work of separation less the cost of its two cuts, which is the potential's less what the bare slabs gain in DFT. Band edges are those of the unstrained bulk crystals in HSE06, plus any spin–orbit shift, lined up by the atoms' potentials in each slab's middle, and followed to the interface along any field there. The spin–orbit shifts of CdSe and SiGe are from r²SCAN in VASP. A bare slab's levels follow its field only until a band edge reaches the Fermi level, but the dipole follows it all the way, as the joined cell's levels do.", "check_against_measurements": {"summary": "The valence offsets were compared with published measurements on 103 pairs, whatever face was measured, and the conduction offsets on 40, many of them derived from measured gaps. They were 0.91 and 0.93 eV off (root mean square). Half of the valence offsets were within 0.38 eV, but 19 missed by over 1 eV, and the worst by 3.9 eV. Sorted afterwards, those with a face that is said to be made neutral by a partly filled plane, or with a warning of a field, did no better than predicting no change, and those with a gap of over 6 eV were about 1.2 eV off. The work and the dipole are unchecked. About a fifth of the library was added after this comparison: most of its magnets, ordered alloys and semimetals, every crystal of over 24 atoms, and those with Pr, Nd or a noble gas.", "properties": {"valence offset": {"bar": "missed, with a mean error in a change of 0.92 eV, against a bar of 0.35 and 1.76 for predicting no change", "least_change_taken_as_resolved": "0.95 eV"}, "conduction offset": {"bar": "missed, with a mean error in a change of 0.70 eV, against a bar of 0.35 and 1.42 for predicting no change", "least_change_taken_as_resolved": "0.95 eV"}}}, "known_limit": "Our DFT code often warns that a k-mesh, which is shifted off Γ, lacks the crystal's symmetry. For 107 bulk crystals with that warning, the HSE06 gaps were within 0.1 eV of VASP's. Its effect on the slabs is untested.", "warnings": ["Nothing tests how far the two crystals would react in time, or whether this interface could be grown. Other faces, endings or oxygen contents can give very different values."], "caution": "Some of these results are doubtful; see the notes after them.", "substrate": {"formula": "CdSe", "space_group": "F-43m", "lattice_lengths_A": [6.111, 6.111, 6.111], "face": "(110)", "cells_in_the_ending": 1, "outer_planes_before_relaxing": "CdSe, CdSe at 2.2 Å", "on_the_relaxed_bare_face": "each element's outermost atom lies at a depth of 0.0 Å for Se and 0.7 Å for Cd", "hse06_gap_eV": 1.39, "r2scan_rvv10_gap_without_spin_orbit_coupling_eV": 1.01, "spin_orbit_coupling_included": true, "bare_ionisation_energy_eV": 6.18, "bare_electron_affinity_eV": 4.79}, "film": {"formula": "SiGe", "space_group": "F-43m", "lattice_lengths_A": [5.53, 5.53, 5.53], "face": "(110)", "cells_in_the_ending": 1, "outer_planes_before_relaxing": "SiGe, SiGe at 2.0 Å", "on_the_relaxed_bare_face": "each element's outermost atom lies at a depth of 0.0 Å for Ge and 0.9 Å for Si", "note": "The lattice lengths are the unstrained crystal's, and the bare levels the strained film's.", "hse06_gap_eV": 1.01, "r2scan_rvv10_gap_without_spin_orbit_coupling_eV": 0.72, "spin_orbit_coupling_included": true, "bare_ionisation_energy_eV": null, "bare_electron_affinity_eV": null}, "fit": "4 cells of SiGe(110) on 3 of CdSe(110), with [1-10] along [1-1-2], in 79.2 Å² and 170 atoms; the film is strained by −4.3% and −4.3% in the plane and +3.1% along its normal", "values": {"valence_offset_eV": 1.77, "conduction_offset_eV": 1.39, "work_of_separation_J_per_m2": 1.03, "shortest_distance_across_A": 2.32, "interface_dipole_eV": 0.52, "alignment": "a broken gap (type III), with the lower conduction edge in CdSe and the higher valence edge in SiGe"}, "standard_errors": {"valence_offset_eV": 0.2, "conduction_offset_eV": 0.2, "interface_dipole_eV": 0.2}, "definitions": {"valence_offset_eV": "The film's valence edge less the substrate's.", "conduction_offset_eV": "The film's conduction edge less the substrate's.", "work_of_separation_J_per_m2": "The energy to part the interface into two relaxed slabs, with the film still strained.", "shortest_distance_across_A": "The shortest distance between an atom of the substrate and one of the film.", "interface_dipole_eV": "How far joining raises the film's levels against the substrate's, from where a common vacuum level puts them.", "standard_errors": "Rough allowances for tied endings, a field in a slab, charge in r²SCAN's bands or a semimetal's gap on the k-mesh. They aren't statistical, and leave out the method's own error."}, "search": ["the learned potential PET-MAD, with D3's dispersion, relaxed 32 placings, and has a work of separation of 1.02 J/m² for this one", "CdSe ends, before relaxing and in one cell of its face, in CdSe, CdSe at 2.2 Å", "SiGe ends, before relaxing and in one cell of its face, in SiGe, SiGe at 2.0 Å", "the far face of SiGe, away from the interface, is capped with hydrogen, which the count of atoms includes"], "other_endings": [], "bonding": "shortest distance across 2.32 Å (Si–Se, the film's atom first); contacts within 1.17 times their covalent radii and 0.7 Å of both atoms' shortest: Si–Se 2.5 per nm² at 2.32–2.43 Å, Ge–Cd 2.5 per nm² at 2.48–2.62 Å, Ge–Se 2.5 per nm² at 2.49–2.59 Å, Si–Cd 2.5 per nm² at 2.51 Å", "structure": {"cell_A": [[4.321, 6.111, 0.0], [-8.642, 6.111, 0.0], [0.0, 0.0, 60.48]], "symbols": "Cd Se Cd Se Cd Se Cd Se Cd Se Cd Se Cd Se Cd Se Cd Se Cd Se Cd Se Cd Se Cd Se Cd Se Cd Se Cd Se Cd Se Cd Se Cd Se Cd Se Cd Se Cd Se Cd Se Cd Se Cd Se Cd Se Cd Se Cd Se Cd Se Cd Se Cd Se Cd Se Cd Se Ge Si Ge Si Ge Si Ge Si Ge Si Ge Si Ge Si Ge Si Ge Si Ge Si Ge Si Ge Si H H Ge Si Ge Si Ge Si Ge Si Ge Si Ge Si Ge Si Ge Si Ge Si Ge Si Ge Si Ge Si H H Ge Si Ge Si Ge Si Ge Si Ge Si Ge Si Ge Si Ge Si Ge Si Ge Si Ge Si Ge Si H H Ge Si Ge Si Ge Si Ge Si Ge Si Ge Si Ge Si Ge Si Ge Si Ge Si Ge Si Ge Si H H", "substrate_atoms": 66, "positions_from_the_learned_potential_A": [[-4.32, 6.59, 7.4], [-2.15, 7.8, 6.66], [-2.16, 9.18, 8.89], [-4.32, 10.71, 9.06], [-4.32, 6.15, 11.22], [-2.16, 7.68, 11.13], [-2.16, 9.17, 13.32], [-4.32, 10.69, 13.32], [-4.32, 6.11, 15.48], [-2.16, 7.64, 15.48], [-2.16, 9.17, 17.64], [-4.32, 10.69, 17.64], [-4.32, 6.11, 19.8], [-2.16, 7.64, 19.8], [-2.16, 9.17, 21.96], [-4.32, 10.69, 21.96], [-4.25, 6.2, 24.04], [-2.14, 7.79, 24.24], [-1.97, 9.37, 26.46], [-4.34, 10.52, 26.22], [-4.18, 5.86, 28.89], [-1.84, 7.59, 28.45], [0.0, 0.48, 7.4], [-6.48, 7.8, 6.66], [2.17, 3.07, 8.89], [0.0, 4.6, 9.06], [0.01, 0.04, 11.22], [-6.48, 7.68, 11.13], [2.16, 3.06, 13.32], [-0.0, 4.58, 13.32], [0.0, 0.0, 15.48], [-6.48, 7.64, 15.48], [2.16, 3.06, 17.64], [-0.0, 4.58, 17.64], [-0.0, 0.0, 19.8], [-6.48, 7.64, 19.8], [2.16, 3.06, 21.96], [-0.0, 4.58, 21.96], [4.27, 6.07, 24.13], [-6.51, 7.55, 24.1], [-6.38, 8.85, 26.38], [0.09, 4.33, 25.82], [3.78, 5.79, 28.38], [0.9, 2.0, 28.53], [0.0, 6.59, 7.4], [-2.15, 1.69, 6.66], [-2.16, 3.07, 8.89], [-4.32, 4.6, 9.06], [0.01, 6.15, 11.22], [-2.16, 1.57, 11.13], [-2.16, 3.06, 13.32], [-4.32, 4.58, 13.32], [0.0, 6.11, 15.48], [2.16, 7.64, 15.48], [-2.16, 3.06, 17.64], [-4.32, 4.58, 17.64], [0.0, 6.11, 19.8], [-2.16, 1.53, 19.8], [-2.16, 3.06, 21.96], [-4.32, 4.58, 21.96], [-0.06, 6.23, 24.0], [-2.18, 1.54, 24.14], [-2.27, 3.26, 26.17], [-4.28, 4.93, 26.39], [0.04, 5.6, 28.0], [1.85, 7.57, 28.15], [-1.6, 8.16, 52.62], [-5.97, 4.37, 52.63], [-4.82, 8.15, 50.61], [-0.56, 7.43, 50.62], [-1.59, 8.15, 48.6], [-3.8, 7.42, 48.6], [-4.83, 8.15, 46.59], [-0.56, 7.42, 46.59], [-1.59, 8.15, 44.58], [-3.8, 7.42, 44.58], [-0.51, 5.09, 42.56], [-0.56, 7.42, 42.56], [-1.59, 8.15, 40.54], [-3.8, 7.42, 40.54], [-4.83, 8.15, 38.53], [-0.56, 7.42, 38.53], [-1.59, 8.15, 36.51], [-3.8, 7.42, 36.51], [-4.88, 8.17, 34.53], [-0.55, 7.42, 34.49], [-1.67, 8.22, 32.56], [-3.86, 7.43, 32.53], [-4.69, 8.07, 30.42], [-0.79, 7.38, 30.54], [-0.81, 7.6, 53.82], [-6.74, 4.93, 53.78], [2.72, 5.1, 52.62], [-1.64, 1.32, 52.63], [-0.5, 5.09, 50.61], [-4.89, 10.48, 50.62], [2.73, 5.09, 48.6], [0.52, 4.37, 48.6], [-0.51, 5.09, 46.59], [-4.88, 10.48, 46.59], [2.73, 5.09, 44.58], [0.52, 4.37, 44.58], [-4.83, 8.15, 42.56], [-4.88, 10.48, 42.56], [2.73, 5.09, 40.54], [0.52, 4.37, 40.54], [-0.51, 5.09, 38.53], [-4.88, 10.48, 38.53], [2.73, 5.09, 36.51], [0.52, 4.37, 36.51], [-0.45, 5.08, 34.47], [-4.9, 10.5, 34.48], [2.83, 5.04, 32.38], [0.58, 4.36, 32.44], [-0.49, 5.04, 30.46], [-4.63, 10.42, 30.42], [-5.13, 10.65, 53.82], [-2.42, 1.87, 53.78], [-3.76, 5.1, 52.62], [-3.81, 7.43, 52.63], [-6.98, 5.09, 50.61], [-2.73, 4.37, 50.62], [-3.75, 5.09, 48.6], [-5.96, 4.37, 48.6], [-6.99, 5.09, 46.59], [-2.72, 4.37, 46.59], [-3.75, 5.09, 44.58], [-5.96, 4.37, 44.58], [-2.67, 2.04, 42.56], [-2.72, 4.37, 42.56], [-3.75, 5.09, 40.54], [-5.96, 4.37, 40.54], [-6.99, 5.09, 38.53], [-2.72, 4.37, 38.53], [-3.75, 5.09, 36.51], [-5.96, 4.37, 36.51], [-7.0, 5.12, 34.52], [-2.66, 4.34, 34.54], [-3.71, 5.09, 32.6], [-5.95, 4.43, 32.52], [-6.65, 4.97, 30.34], [-2.77, 4.48, 30.52], [-2.97, 4.54, 53.82], [-4.58, 7.98, 53.78], [0.56, 2.05, 52.62], [0.52, 4.37, 52.63], [-2.66, 2.04, 50.61], [-7.05, 7.43, 50.62], [0.57, 2.04, 48.6], [-1.64, 1.31, 48.6], [-2.67, 2.04, 46.59], [-7.04, 7.42, 46.59], [0.57, 2.04, 44.58], [-1.64, 1.31, 44.58], [-6.99, 5.09, 42.56], [-7.04, 7.42, 42.56], [0.57, 2.04, 40.54], [-1.64, 1.31, 40.54], [-2.67, 2.04, 38.53], [-7.04, 7.42, 38.53], [0.57, 2.04, 36.51], [-1.64, 1.31, 36.51], [-2.64, 2.0, 34.44], [-7.1, 7.44, 34.46], [0.54, 2.03, 32.4], [-1.68, 1.28, 32.34], [-2.94, 2.16, 30.43], [-6.88, 7.33, 30.5], [-7.29, 7.6, 53.82], [-0.26, 4.93, 53.78]], "relaxed_positions_A": [[-4.32, 6.59, 7.4], [-2.15, 7.8, 6.66], [-2.16, 9.18, 8.89], [-4.32, 10.71, 9.06], [-4.32, 6.15, 11.22], [-2.16, 7.68, 11.13], [-2.16, 9.17, 13.32], [-4.32, 10.69, 13.32], [-4.32, 6.11, 15.48], [-2.16, 7.64, 15.48], [-2.16, 9.17, 17.64], [-4.32, 10.69, 17.64], [-4.32, 6.11, 19.8], [-2.16, 7.64, 19.8], [-2.16, 9.17, 21.96], [-4.32, 10.69, 21.96], [-4.29, 6.15, 24.08], [-2.21, 7.76, 24.27], [-2.19, 9.16, 26.62], [-4.42, 10.55, 26.22], [-4.55, 5.08, 28.89], [-2.56, 7.78, 29.0], [0.0, 0.48, 7.4], [-6.48, 7.8, 6.66], [2.17, 3.07, 8.89], [0.0, 4.6, 9.06], [0.01, 0.04, 11.22], [-6.48, 7.68, 11.13], [2.16, 3.06, 13.32], [0.0, 4.58, 13.32], [0.0, 0.0, 15.48], [-6.48, 7.64, 15.48], [2.16, 3.06, 17.64], [0.0, 4.58, 17.64], [0.0, 0.0, 19.8], [-6.48, 7.64, 19.8], [2.16, 3.06, 21.96], [0.0, 4.58, 21.96], [4.22, 6.05, 24.14], [-6.53, 7.5, 24.02], [-6.45, 8.89, 26.21], [0.01, 4.38, 25.85], [3.65, 5.94, 28.32], [1.0, 1.99, 28.47], [0.0, 6.59, 7.4], [-2.15, 1.69, 6.66], [-2.16, 3.07, 8.89], [-4.32, 4.6, 9.06], [0.01, 6.15, 11.22], [-2.16, 1.57, 11.13], [-2.16, 3.06, 13.32], [-4.32, 4.58, 13.32], [0.0, 6.11, 15.48], [2.16, 7.64, 15.48], [-2.16, 3.06, 17.64], [-4.32, 4.58, 17.64], [0.0, 6.11, 19.8], [-2.16, 1.53, 19.8], [-2.16, 3.06, 21.96], [-4.32, 4.58, 21.96], [-0.09, 6.25, 24.01], [-2.2, 1.53, 24.11], [-2.28, 3.19, 26.19], [-4.45, 4.68, 26.3], [0.4, 4.98, 28.3], [1.57, 7.55, 28.12], [-1.48, 8.26, 52.67], [-5.85, 4.47, 52.68], [-4.71, 8.25, 50.67], [-0.45, 7.53, 50.67], [-1.47, 8.25, 48.65], [-3.69, 7.53, 48.66], [-4.72, 8.25, 46.64], [-0.45, 7.52, 46.64], [-1.47, 8.25, 44.63], [-3.69, 7.52, 44.63], [-0.39, 5.2, 42.61], [-0.45, 7.52, 42.61], [-1.47, 8.25, 40.59], [-3.69, 7.52, 40.59], [-4.72, 8.25, 38.58], [-0.45, 7.52, 38.58], [-1.47, 8.25, 36.56], [-3.69, 7.52, 36.56], [-4.81, 8.26, 34.6], [-0.38, 7.5, 34.59], [-1.54, 8.32, 32.73], [-3.7, 7.51, 32.66], [-4.49, 8.43, 30.6], [-0.82, 7.47, 30.67], [-0.7, 7.7, 53.87], [-6.63, 5.03, 53.83], [2.84, 5.2, 52.67], [-1.53, 1.42, 52.68], [-0.39, 5.19, 50.67], [-4.77, 10.59, 50.67], [2.85, 5.2, 48.65], [0.63, 4.47, 48.66], [-0.39, 5.2, 46.64], [-4.77, 10.58, 46.64], [2.85, 5.2, 44.63], [0.63, 4.47, 44.63], [-4.72, 8.25, 42.61], [-4.77, 10.58, 42.61], [2.85, 5.2, 40.59], [0.63, 4.47, 40.59], [-0.39, 5.2, 38.58], [-4.77, 10.58, 38.58], [2.85, 5.2, 36.56], [0.63, 4.47, 36.56], [-0.36, 5.18, 34.54], [-4.78, 10.59, 34.55], [2.9, 5.16, 32.48], [0.66, 4.48, 32.52], [-0.51, 5.16, 30.6], [-4.64, 10.75, 30.43], [-5.02, 10.76, 53.87], [-2.31, 1.97, 53.83], [-3.65, 5.2, 52.67], [-3.69, 7.53, 52.68], [-6.87, 5.19, 50.67], [-2.61, 4.47, 50.67], [-3.63, 5.2, 48.65], [-5.85, 4.47, 48.66], [-6.88, 5.2, 46.64], [-2.61, 4.47, 46.64], [-3.64, 5.2, 44.63], [-5.85, 4.47, 44.63], [-2.56, 2.14, 42.61], [-2.61, 4.47, 42.61], [-3.64, 5.2, 40.59], [-5.85, 4.47, 40.59], [-6.88, 5.2, 38.58], [-2.61, 4.47, 38.58], [-3.64, 5.2, 36.56], [-5.85, 4.47, 36.56], [-6.9, 5.22, 34.58], [-2.57, 4.45, 34.58], [-3.62, 5.17, 32.61], [-5.85, 4.53, 32.6], [-6.65, 5.12, 30.46], [-2.73, 4.5, 30.52], [-2.86, 4.65, 53.87], [-4.47, 8.08, 53.83], [0.68, 2.15, 52.67], [0.63, 4.47, 52.68], [-2.55, 2.14, 50.67], [-6.93, 7.53, 50.67], [0.69, 2.14, 48.65], [-1.53, 1.41, 48.66], [-2.56, 2.14, 46.64], [-6.93, 7.52, 46.64], [0.69, 2.14, 44.63], [-1.53, 1.41, 44.63], [-6.88, 5.2, 42.61], [-6.93, 7.52, 42.61], [0.69, 2.14, 40.59], [-1.53, 1.41, 40.59], [-2.56, 2.14, 38.58], [-6.93, 7.52, 38.58], [0.69, 2.14, 36.56], [-1.53, 1.41, 36.56], [-2.49, 2.12, 34.48], [-7.02, 7.54, 34.5], [0.71, 2.15, 32.38], [-1.55, 1.38, 32.37], [-2.93, 2.18, 30.49], [-6.64, 7.45, 30.45], [-7.18, 7.7, 53.87], [-0.15, 5.03, 53.83]], "largest_force_eV_per_A": 0.029}, "notes_on_the_results": {"warnings": ["The slab of SiGe carries a field, by which its levels are put 0.12 eV higher at the interface than in its middle. The values are less sure for that.", "Alone, the slab of SiGe has states deep in its gap, as a face that isn't fully reconstructed does. Its bare levels, the dipole and the work may therefore be far from a real surface's, and so may the line-up where the crystals hardly bond.", "In r²SCAN's narrower gaps the two crystals' bands overlap, so charge that passes between them may make the offsets too small.", "The joined cell has rearranged, moving an atom of Se in CdSe by 1.2 Å, and another search could end elsewhere."], "why_null": "Values of bare_ionisation_energy_eV and bare_electron_affinity_eV that aren't known to be sound are left out."}, "run_times": ["structure search with the learned potential PET-MAD and D3 (170 atoms): 299 s on 16 vCPUs (Intel Xeon).", "r²SCAN+rVV10 potentials and edges of a bulk crystal in our DFT code, 2 runs (2 atoms): 3 to 6 s each on 16 vCPUs (AMD EPYC, Intel Xeon).", "HSE06 band edges of a bulk crystal in our DFT code, 2 runs (2 atoms): 4 to 11 s each on 16 vCPUs (AMD EPYC, Intel Xeon).", "r²SCAN+rVV10 relaxation of a slab in our DFT code, 3 runs (66 to 170 atoms): 41 to 1,023 s each on 16 vCPUs (AMD EPYC).", "r²SCAN+rVV10 single point of a slab in our DFT code, 3 runs (66 to 170 atoms): 49 to 270 s each on 16 vCPUs (AMD EPYC).", "HSE06 band edges of CdSe, at listed points and over the zone, in our DFT code (2 atoms): 10 s on 16 vCPUs (AMD EPYC).", "HSE06 band edges of SiGe, at listed points and over the zone, in our DFT code (2 atoms): 6 s on 16 vCPUs (AMD EPYC)."]}